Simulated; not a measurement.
{"material": "Fm-3m TaC(100) on Pnma CaSnO₃(001)", "family": "metals on semiconductors and insulators", "design": {"substrate": "CaSnO3", "film": "TaC", "fit": 1}, "method": "One abrupt interface between two stoichiometric slabs in vacuum, at 0 K, with the film strained to the substrate. Indices are on the axes of each space group's standard setting. Each crystal was relaxed beforehand in r²SCAN+rVV10 in VASP. The learned potential PET-MAD ranked its faces and endings, and with D3 chose the arrangement, and but for magnetic metals and some other magnets set the film's thinning and inner displacements and each slab's far face, which DFT holds as they are. r²SCAN+rVV10 in our DFT code (PAW, 480 eV, dipole correction) relaxed up to 6 Å on each side of the interface, and the same atoms of each slab alone, for up to three pairs of endings. The values are those of the pair with the highest work of separation less the cost of its two cuts, which is the potential's less what the bare slabs gain in DFT. Band edges are those of the unstrained bulk crystals in HSE06, plus any spin–orbit shift from r²SCAN in VASP, lined up by the atoms' potentials in each slab's middle, and followed to the interface along any field there.", "check_against_measurements": {"summary": "The barriers were compared with published measurements on 249 pairs, whatever face was measured and with a pair's two barriers related by its measured gap, and were 0.45 eV off for electrons and 0.53 for holes (root mean square), with the largest misses on wide gaps. Their differences between two substrates under one metal beat predicting none, though for electrons only narrowly without the gaps of over 5 eV, but those between two metals on one substrate didn't: they were 0.44 eV off against 0.38, though 70% of those measured at 0.2 eV or more had the right sign. The works were compared with those of 62 pairs, mostly from liquid drops on ceramics or glass and then raised by 28% (the median by which the solid metals' calculated surface energies exceed their liquids' measured surface tensions), and were 0.76 J/m² too high on average, most of all on nitrides, SiC and diamond, and their differences were worse than predicting none (1.04 against 0.54 J/m²). The dipole is unchecked. Where two metals' barriers were calculated to differ by 0.65 eV or more, the measured difference was typically a third of that, so a ranking of metals is the calculation's, and may not hold in real contacts. The 25 electron barriers that were calculated at 0.6 eV or less, with 1.5 eV or more for holes, were 0.5 eV too low on average. About a fifth of the library was added after this comparison: most of its magnets, ordered alloys and semimetals, every crystal of over 24 atoms, and those with Pr, Nd or a noble gas. Eleven electron barriers with those metals, seven of them Cr's, were then 0.77 eV off, or 0.43 without Cr on BN, which was 2.2 eV too low. Three more were stopped unfinished.", "properties": {"electron barrier": {"bar": "missed, with an error in a change of substrate of 0.63 eV, against a bar of 0.40 and 1.31 for predicting no change", "least_change_taken_as_resolved": "0.65 eV"}, "hole barrier": {"bar": "missed, with an error in a change of substrate of 0.80 eV, against a bar of 0.40 and 1.71 for predicting no change", "least_change_taken_as_resolved": "0.8 eV"}}, "failed": {"a barrier's change between two metals on one substrate": "an error of 0.44 eV, against a bar of 0.40 and 0.38 for predicting no change", "work of separation": "an error in a change of 1.04 J/m², against a bar of 0.45 and 0.54 for predicting no change"}}, "warnings": ["Nothing tests how far the two crystals would react in time, or whether this interface could be grown. Other faces, endings or oxygen contents can give very different values."], "caution": "Some of these results are doubtful; see the notes after them.", "substrate": {"formula": "CaSnO3", "space_group": "Pnma", "lattice_lengths_A": [5.683, 7.885, 5.51], "face": "(001)", "cells_in_the_ending": 1, "outer_planes_before_relaxing": "O₂, O at 0.5 Å, Ca₂Sn₂ at 1.1 Å, O at 1.7 Å", "on_the_relaxed_bare_face": "each element's outermost atom lies at a depth of 0.0 Å for O, 0.5 Å for Ca and 0.9 Å for Sn", "hse06_gap_eV": 4.21, "r2scan_rvv10_gap_without_spin_orbit_coupling_eV": 3.25, "spin_orbit_coupling_included": true, "bare_ionisation_energy_eV": 7.59, "bare_electron_affinity_eV": 3.38}, "film": {"formula": "TaC", "space_group": "Fm-3m", "lattice_lengths_A": [4.455, 4.455, 4.455], "face": "(100)", "cells_in_the_ending": 1, "outer_planes_before_relaxing": "TaC, TaC at 2.2 Å", "on_the_relaxed_bare_face": "each element's outermost atom lies at a depth of 0.0 Å for C and 0.2 Å for Ta", "note": "The lattice lengths are the unstrained crystal's, and the bare levels the strained film's.", "bare_work_function_eV": 3.68}, "fit": "9 cells of TaC(100) on 2 of CaSnO₃(001), with [02-1] along [110], in 89.6 Å² and 248 atoms; the film is strained by +3.0% and −2.6% in the plane and +0.1% along its normal", "values": {"electron_barrier_eV": 0.7, "hole_barrier_eV": 3.51, "work_of_separation_J_per_m2": 2.28, "shortest_distance_across_A": 1.93, "interface_dipole_eV": -0.39}, "standard_errors": {}, "definitions": {"electron_barrier_eV": "The substrate's conduction edge less the Fermi level.", "hole_barrier_eV": "The Fermi level less the substrate's valence edge.", "work_of_separation_J_per_m2": "The energy to part the interface into two relaxed slabs, with the film still strained.", "shortest_distance_across_A": "The shortest distance between an atom of the substrate and one of the film.", "interface_dipole_eV": "How far joining raises the film's levels against the substrate's, from where a common vacuum level puts them."}, "search": ["the learned potential PET-MAD, with D3's dispersion, relaxed 32 placings, and has a work of separation of 2.17 J/m² for this one", "CaSnO₃ ends, before relaxing and in one cell of its face, in O₂, O at 0.5 Å, Ca₂Sn₂ at 1.1 Å, O at 1.7 Å", "TaC ends, before relaxing and in one cell of its face, in TaC, TaC at 2.2 Å"], "other_endings": [], "bonding": "shortest distance across 1.93 Å (Ta–O, the film's atom first); contacts within 1.17 times their covalent radii and 0.7 Å of both atoms' shortest: Ta–O 6.7 per nm² at 1.93–2.21 Å, C–Ca 2.2 per nm² at 2.87–2.89 Å, Ta–Sn 2.2 per nm² at 3.17–3.39 Å, Ta–Ca 1.1 per nm² at 3.80 Å", "structure": {"cell_A": [[5.683, 7.885, 0.0], [-5.683, 7.885, 0.0], [0.0, 0.0, 44.8]], "symbols": "O O O Ca Sn Sn Ca O O O O O O Ca Sn Sn Ca O O O O O O Ca Sn Sn Ca O O O O O O Ca Sn Sn Ca O O O O O O Ca Sn Sn Ca O O O O O O Ca Sn Sn Ca O O O O O O Ca Sn Sn Ca O O O O O O Ca Sn Sn Ca O O O O O O Ca Sn Sn Ca O O O O O O Ca Sn Sn Ca O O O O O O Ca Sn Sn Ca O O O O O O Ca Sn Sn Ca O O O O O O Ca Sn Sn Ca O O O O O O Ca Sn Sn Ca O O O Ta C Ta C Ta C Ta C Ta C Ta C Ta C Ta C Ta C Ta C Ta C Ta C Ta C Ta C Ta C Ta C Ta C Ta C Ta C Ta C Ta C Ta C Ta C Ta C Ta C Ta C Ta C Ta C Ta C Ta C Ta C Ta C Ta C Ta C Ta C Ta C Ta C Ta C Ta C Ta C Ta C Ta C Ta C Ta C Ta C Ta C Ta C Ta C Ta C Ta C Ta C Ta C Ta C Ta C", "substrate_atoms": 140, "positions_from_the_learned_potential_A": [[1.86, 3.87, 6.6], [-3.83, 7.96, 6.6], [-0.34, 5.91, 6.81], [-2.75, 9.86, 7.35], [-5.54, 7.81, 7.54], [0.15, 4.02, 7.54], [2.97, 5.92, 7.08], [-0.37, 9.86, 7.61], [-1.68, 12.19, 8.53], [4.0, 7.53, 8.53], [1.01, 4.28, 9.34], [1.01, 7.54, 9.34], [-3.12, 9.86, 9.62], [-0.35, 13.8, 10.23], [-2.85, 7.88, 10.21], [2.83, 3.94, 10.21], [0.27, 1.97, 10.31], [3.05, 5.91, 10.79], [-1.18, 11.39, 11.34], [-1.18, 8.32, 11.34], [1.7, 3.52, 11.91], [-3.98, 8.31, 11.91], [0.22, 5.91, 12.42], [-2.54, 9.86, 12.92], [0.0, 0.0, 12.99], [0.0, 3.94, 12.99], [2.54, 5.91, 13.07], [-0.22, 9.86, 13.56], [-1.7, 12.25, 14.08], [3.98, 7.46, 14.08], [1.14, 4.37, 14.66], [1.14, 7.46, 14.66], [-3.06, 9.86, 15.18], [-0.31, 13.8, 15.67], [-2.84, 7.89, 15.75], [-2.84, 11.83, 15.75], [0.31, 1.97, 15.83], [3.06, 5.91, 16.32], [-1.14, 11.4, 16.83], [-1.14, 8.31, 16.83], [1.7, 3.52, 17.42], [-3.98, 8.31, 17.42], [0.22, 5.91, 17.93], [-2.54, 9.86, 18.43], [0.0, 0.0, 18.5], [0.0, 3.94, 18.5], [2.54, 5.91, 18.58], [-0.22, 9.86, 19.07], [-1.7, 12.25, 19.59], [3.98, 7.46, 19.59], [1.15, 4.38, 20.16], [1.11, 7.48, 20.21], [-2.96, 9.84, 20.68], [-0.26, 13.82, 21.26], [-2.84, 7.88, 21.25], [-2.83, 11.82, 21.26], [0.28, 1.92, 21.27], [3.13, 5.93, 21.82], [-1.18, 11.36, 22.46], [-1.21, 8.16, 22.55], [1.57, 3.29, 22.73], [-4.22, 8.3, 22.69], [0.6, 5.82, 23.23], [-2.9, 9.73, 24.04], [0.01, 0.15, 24.13], [0.07, 4.02, 23.85], [2.95, 6.2, 24.07], [-0.87, 9.46, 25.0], [-2.71, 11.97, 24.96], [3.79, 8.18, 25.02], [1.86, 11.75, 6.6], [1.86, 7.96, 6.6], [-0.34, 13.8, 6.81], [2.93, 9.86, 7.35], [0.15, 7.81, 7.54], [0.15, 11.91, 7.54], [-2.71, 5.92, 7.08], [-0.37, 1.97, 7.61], [-1.68, 4.3, 8.53], [-1.68, 7.53, 8.53], [1.01, 12.17, 9.34], [-4.67, 7.54, 9.34], [2.57, 9.86, 9.62], [-0.35, 5.91, 10.23], [2.83, 7.88, 10.21], [2.83, 11.83, 10.21], [0.27, 9.86, 10.31], [-2.63, 5.91, 10.79], [-1.18, 3.5, 11.34], [4.5, 8.32, 11.34], [1.7, 11.4, 11.91], [1.7, 8.31, 11.91], [0.22, 13.8, 12.42], [3.15, 9.86, 12.92], [0.0, 7.89, 12.99], [-0.0, 11.83, 12.99], [-3.15, 5.91, 13.07], [-0.22, 1.97, 13.56], [-1.7, 4.37, 14.08], [-1.7, 7.46, 14.08], [1.14, 12.25, 14.66], [-4.54, 7.46, 14.66], [2.62, 9.86, 15.18], [-0.31, 5.91, 15.67], [2.84, 7.89, 15.75], [2.84, 11.83, 15.75], [0.31, 9.86, 15.83], [-2.62, 5.91, 16.32], [-1.14, 3.52, 16.83], [4.54, 8.31, 16.83], [1.7, 11.4, 17.42], [1.7, 8.31, 17.42], [0.22, 13.8, 17.93], [3.15, 9.86, 18.43], [0.0, 7.89, 18.5], [-0.0, 11.83, 18.5], [-3.15, 5.91, 18.58], [-0.22, 1.97, 19.07], [-1.7, 4.37, 19.59], [-1.7, 7.46, 19.59], [1.11, 12.27, 20.19], [-4.53, 7.44, 20.14], [2.57, 9.86, 20.7], [-0.32, 5.92, 21.09], [2.83, 7.9, 21.26], [2.8, 11.82, 21.22], [0.19, 9.79, 21.35], [-2.66, 5.9, 21.81], [-1.21, 3.45, 22.39], [4.46, 8.4, 22.45], [1.66, 11.57, 22.95], [1.62, 8.43, 22.95], [-0.17, 13.9, 23.83], [3.09, 9.98, 23.84], [0.09, 7.67, 24.14], [-0.12, 11.7, 24.19], [-3.32, 5.78, 23.97], [0.2, 2.2, 24.86], [-1.54, 4.71, 24.92], [-3.78, 7.71, 25.06], [-0.68, 11.51, 37.98], [-0.36, 13.7, 38.2], [2.79, 4.06, 35.85], [-0.68, 11.51, 35.93], [-0.68, 11.51, 33.68], [-0.99, 9.32, 33.68], [2.79, 4.07, 31.46], [-0.68, 11.51, 31.49], [-0.76, 11.47, 29.31], [2.78, 4.07, 29.21], [2.83, 4.09, 26.83], [-0.68, 11.53, 27.06], [-3.83, 5.38, 37.98], [-3.52, 7.57, 38.2], [-0.36, 13.7, 35.85], [-3.84, 5.38, 35.93], [-3.84, 5.38, 33.68], [1.53, 11.07, 33.68], [-0.37, 13.7, 31.44], [-3.84, 5.38, 31.47], [-3.75, 5.39, 29.28], [-0.36, 13.7, 29.25], [-0.34, 13.69, 27.23], [-3.84, 5.37, 26.94], [-1.31, 7.13, 37.98], [-0.99, 9.32, 38.2], [-3.52, 7.57, 35.85], [-1.31, 7.13, 35.93], [-1.31, 7.13, 33.68], [-1.63, 4.94, 33.68], [-3.52, 7.57, 31.44], [-1.31, 7.13, 31.47], [-1.32, 7.14, 29.25], [-3.53, 7.57, 29.23], [-3.51, 7.56, 27.0], [-1.33, 7.13, 26.96], [1.22, 8.88, 37.98], [1.53, 11.07, 38.2], [-1.0, 9.32, 35.85], [1.21, 8.88, 35.93], [1.22, 8.88, 33.68], [0.9, 6.69, 33.68], [-1.0, 9.32, 31.45], [1.21, 8.88, 31.48], [1.23, 8.86, 29.27], [-1.0, 9.31, 29.22], [-0.98, 9.37, 26.96], [1.24, 8.91, 26.96], [-1.94, 2.75, 37.98], [-1.62, 4.94, 38.2], [1.53, 11.07, 35.85], [-1.94, 2.75, 35.93], [-1.94, 2.75, 33.68], [3.43, 8.44, 33.68], [1.53, 11.07, 31.43], [-1.95, 2.75, 31.47], [-1.9, 2.74, 29.26], [1.52, 11.08, 29.22], [1.53, 11.07, 27.17], [-1.96, 2.73, 26.96], [0.59, 4.5, 37.98], [0.9, 6.69, 38.2], [-1.63, 4.94, 35.85], [0.58, 4.5, 35.93], [0.58, 4.5, 33.68], [0.27, 2.31, 33.68], [-1.63, 4.94, 31.43], [0.58, 4.5, 31.46], [0.58, 4.49, 29.23], [-1.61, 4.93, 29.17], [-1.62, 4.92, 26.92], [0.6, 4.51, 26.89], [3.11, 6.26, 37.98], [3.43, 8.44, 38.2], [0.9, 6.69, 35.85], [3.11, 6.25, 35.93], [3.11, 6.25, 33.68], [2.79, 4.06, 33.68], [0.9, 6.69, 31.42], [3.1, 6.25, 31.48], [3.06, 6.25, 29.28], [0.88, 6.69, 29.18], [0.85, 6.73, 27.06], [3.12, 6.24, 26.99], [-0.04, 0.12, 37.98], [0.27, 2.31, 38.2], [3.42, 8.44, 35.85], [-0.05, 0.12, 35.93], [-0.05, 0.12, 33.68], [-0.36, 13.7, 33.68], [3.42, 8.44, 31.45], [-0.05, 0.12, 31.49], [-0.05, 0.17, 29.29], [3.43, 8.43, 29.21], [3.44, 8.42, 26.98], [-0.04, 0.1, 27.04], [-3.2, 9.76, 37.98], [2.8, 4.06, 38.2], [0.27, 2.31, 35.85], [-3.21, 9.76, 35.93], [-3.2, 9.76, 33.68], [-3.52, 7.57, 33.68], [0.26, 2.31, 31.42], [-3.21, 9.76, 31.48], [-3.21, 9.76, 29.26], [0.28, 2.32, 29.19], [0.27, 2.32, 27.01], [-3.2, 9.78, 26.99]], "relaxed_positions_A": [[1.86, 3.87, 6.6], [-3.83, 7.96, 6.6], [-0.34, 5.91, 6.81], [-2.75, 9.86, 7.35], [-5.54, 7.81, 7.54], [0.15, 4.02, 7.54], [2.97, 5.92, 7.08], [-0.37, 9.86, 7.61], [-1.68, 12.19, 8.53], [4.0, 7.53, 8.53], [1.01, 4.28, 9.34], [1.01, 7.54, 9.34], [-3.12, 9.86, 9.62], [-0.35, 13.8, 10.23], [-2.85, 7.88, 10.21], [2.83, 3.94, 10.21], [0.27, 1.97, 10.31], [3.05, 5.91, 10.79], [-1.18, 11.39, 11.34], [-1.18, 8.32, 11.34], [1.7, 3.52, 11.91], [-3.98, 8.31, 11.91], [0.22, 5.91, 12.42], [-2.54, 9.86, 12.92], [0.0, 0.0, 12.99], [0.0, 3.94, 12.99], [2.54, 5.91, 13.07], [-0.22, 9.86, 13.56], [-1.7, 12.25, 14.08], [3.98, 7.46, 14.08], [1.14, 4.37, 14.66], [1.14, 7.46, 14.66], [-3.06, 9.86, 15.18], [-0.31, 13.8, 15.67], [-2.84, 7.89, 15.75], [-2.84, 11.83, 15.75], [0.31, 1.97, 15.83], [3.06, 5.91, 16.32], [-1.14, 11.4, 16.83], [-1.14, 8.31, 16.83], [1.7, 3.52, 17.42], [-3.98, 8.31, 17.42], [0.22, 5.91, 17.93], [-2.54, 9.86, 18.43], [0.0, 0.0, 18.5], [0.0, 3.94, 18.5], [2.54, 5.91, 18.58], [-0.22, 9.86, 19.07], [-1.7, 12.25, 19.59], [3.98, 7.46, 19.59], [1.16, 4.39, 20.15], [1.13, 7.47, 20.19], [-2.98, 9.84, 20.66], [-0.24, 13.8, 21.29], [-2.84, 7.88, 21.25], [-2.83, 11.82, 21.27], [0.29, 1.93, 21.28], [3.15, 5.93, 21.82], [-1.16, 11.39, 22.42], [-1.18, 8.15, 22.49], [1.58, 3.3, 22.75], [-4.24, 8.3, 22.67], [0.61, 5.82, 23.21], [-2.96, 9.72, 24.1], [0.0, 0.14, 24.12], [0.06, 4.04, 23.85], [2.97, 6.18, 24.08], [-0.86, 9.49, 24.94], [-2.52, 11.95, 24.94], [3.78, 8.2, 24.98], [1.86, 11.75, 6.6], [1.86, 7.96, 6.6], [-0.34, 13.8, 6.81], [2.93, 9.86, 7.35], [0.15, 7.81, 7.54], [0.15, 11.91, 7.54], [-2.71, 5.92, 7.08], [-0.37, 1.97, 7.61], [-1.68, 4.3, 8.53], [-1.68, 7.53, 8.53], [1.01, 12.17, 9.34], [-4.67, 7.54, 9.34], [2.57, 9.86, 9.62], [-0.35, 5.91, 10.23], [2.83, 7.88, 10.21], [2.83, 11.83, 10.21], [0.27, 9.86, 10.31], [-2.63, 5.91, 10.79], [-1.18, 3.5, 11.34], [4.5, 8.32, 11.34], [1.7, 11.4, 11.91], [1.7, 8.31, 11.91], [0.22, 13.8, 12.42], [3.15, 9.86, 12.92], [0.0, 7.89, 12.99], [0.0, 11.83, 12.99], [-3.15, 5.91, 13.07], [-0.22, 1.97, 13.56], [-1.7, 4.37, 14.08], [-1.7, 7.46, 14.08], [1.14, 12.25, 14.66], [-4.54, 7.46, 14.66], [2.62, 9.86, 15.18], [-0.31, 5.91, 15.67], [2.84, 7.89, 15.75], [2.84, 11.83, 15.75], [0.31, 9.86, 15.83], [-2.62, 5.91, 16.32], [-1.14, 3.52, 16.83], [4.54, 8.31, 16.83], [1.7, 11.4, 17.42], [1.7, 8.31, 17.42], [0.22, 13.8, 17.93], [3.15, 9.86, 18.43], [0.0, 7.89, 18.5], [0.0, 11.83, 18.5], [-3.15, 5.91, 18.58], [-0.22, 1.97, 19.07], [-1.7, 4.37, 19.59], [-1.7, 7.46, 19.59], [1.12, 12.28, 20.15], [-4.52, 7.42, 20.12], [2.57, 9.86, 20.67], [-0.33, 5.93, 21.11], [2.83, 7.9, 21.26], [2.8, 11.82, 21.22], [0.22, 9.81, 21.37], [-2.68, 5.9, 21.82], [-1.19, 3.45, 22.36], [4.47, 8.38, 22.42], [1.64, 11.55, 22.9], [1.63, 8.45, 22.92], [-0.21, 13.89, 23.95], [3.1, 10.01, 23.83], [0.09, 7.68, 24.11], [-0.21, 11.6, 24.25], [-3.39, 5.7, 24.01], [0.19, 2.18, 24.81], [-1.57, 4.68, 24.89], [-3.79, 7.69, 25.02], [-0.67, 11.52, 37.97], [-0.35, 13.7, 38.19], [2.8, 4.07, 35.84], [-0.67, 11.51, 35.91], [-0.67, 11.51, 33.67], [-0.99, 9.32, 33.67], [2.81, 4.07, 31.43], [-0.67, 11.52, 31.47], [-0.71, 11.49, 29.26], [2.79, 4.07, 29.19], [2.84, 4.08, 26.84], [-0.67, 11.53, 27.06], [-3.82, 5.38, 37.97], [-3.51, 7.57, 38.19], [-0.36, 13.7, 35.84], [-3.83, 5.38, 35.91], [-3.83, 5.38, 33.67], [1.54, 11.08, 33.67], [-0.35, 13.7, 31.39], [-3.83, 5.38, 31.46], [-3.77, 5.4, 29.24], [-0.35, 13.71, 29.22], [-0.33, 13.71, 27.17], [-3.83, 5.37, 26.92], [-1.3, 7.14, 37.97], [-0.98, 9.32, 38.19], [-3.51, 7.57, 35.84], [-1.3, 7.13, 35.91], [-1.3, 7.13, 33.67], [-1.62, 4.94, 33.67], [-3.51, 7.57, 31.41], [-1.3, 7.13, 31.45], [-1.29, 7.15, 29.21], [-3.51, 7.58, 29.2], [-3.49, 7.56, 26.97], [-1.32, 7.14, 26.95], [1.23, 8.89, 37.97], [1.54, 11.08, 38.19], [-0.99, 9.32, 35.84], [1.22, 8.89, 35.91], [1.22, 8.89, 33.67], [0.91, 6.7, 33.67], [-0.98, 9.33, 31.4], [1.22, 8.89, 31.46], [1.24, 8.88, 29.23], [-0.99, 9.32, 29.2], [-0.99, 9.37, 26.98], [1.24, 8.91, 26.95], [-1.93, 2.75, 37.97], [-1.61, 4.94, 38.19], [1.54, 11.08, 35.84], [-1.93, 2.75, 35.91], [-1.93, 2.75, 33.67], [3.43, 8.45, 33.67], [1.54, 11.08, 31.39], [-1.93, 2.75, 31.46], [-1.92, 2.73, 29.22], [1.55, 11.07, 29.2], [1.52, 11.09, 27.12], [-1.95, 2.73, 26.97], [0.6, 4.51, 37.97], [0.91, 6.7, 38.19], [-1.62, 4.94, 35.84], [0.59, 4.5, 35.91], [0.59, 4.51, 33.67], [0.28, 2.31, 33.67], [-1.62, 4.94, 31.39], [0.59, 4.51, 31.45], [0.6, 4.5, 29.19], [-1.61, 4.94, 29.17], [-1.63, 4.91, 26.92], [0.6, 4.51, 26.88], [3.12, 6.26, 37.97], [3.44, 8.45, 38.19], [0.91, 6.69, 35.84], [3.12, 6.26, 35.91], [3.12, 6.26, 33.67], [2.8, 4.07, 33.67], [0.91, 6.69, 31.38], [3.12, 6.26, 31.46], [3.08, 6.26, 29.22], [0.9, 6.69, 29.17], [0.87, 6.73, 27.04], [3.13, 6.25, 26.97], [-0.04, 0.13, 37.97], [0.28, 2.31, 38.19], [3.43, 8.45, 35.84], [-0.04, 0.12, 35.91], [-0.04, 0.12, 33.67], [-0.35, 13.7, 33.67], [3.43, 8.45, 31.42], [-0.04, 0.13, 31.47], [-0.05, 0.15, 29.23], [3.43, 8.44, 29.19], [3.43, 8.43, 26.95], [-0.04, 0.11, 27.04], [-3.19, 9.76, 37.97], [2.81, 4.07, 38.19], [0.28, 2.31, 35.84], [-3.2, 9.76, 35.91], [-3.2, 9.76, 33.67], [-3.51, 7.57, 33.67], [0.28, 2.32, 31.39], [-3.19, 9.77, 31.46], [-3.2, 9.76, 29.22], [0.28, 2.32, 29.19], [0.28, 2.31, 27.01], [-3.19, 9.78, 26.96]], "largest_force_eV_per_A": 0.062}, "notes_on_the_results": {"known_limit": "Against measurements of liquid metals on crystals with a gap, this method's works of separation did worse than predicting no change. They are those of ideal, clean faces, and can be many times the measured ones, above all on diamond, SiC and nitrides. ", "warnings": ["The joined cell has rearranged, moving an atom of O in CaSnO₃ by 2.1 Å, and another search could end elsewhere."]}, "run_times": ["structure search with the learned potential PET-MAD and D3 (248 atoms): 510 s on 16 vCPUs (AMD EPYC).", "r²SCAN+rVV10 potentials and edges of a bulk crystal in our DFT code (20 atoms): 6 s on 16 vCPUs (AMD EPYC).", "HSE06 band edges of a bulk crystal in our DFT code (20 atoms): 8 s on 60 vCPUs (AMD EPYC).", "r²SCAN+rVV10 relaxation of a slab in our DFT code, 3 runs (108 to 248 atoms): 96 to 946 s each on 16 vCPUs (AMD EPYC).", "r²SCAN+rVV10 single point of a slab in our DFT code (248 atoms): 481 s on 60 vCPUs (Intel Xeon).", "r²SCAN+rVV10 single point of a slab in our DFT code, 2 runs (108 to 140 atoms): 95 to 188 s each on 16 vCPUs (AMD EPYC)."]}